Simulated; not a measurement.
{"formula": "Ni2CoSe4", "space_group": "Imma", "property": "Bader charges", "method": {"name": "r²SCAN, with Bader's analysis of the density", "program": "our DFT code", "known_error": "In our tests on over 100 crystals, our DFT code's and VASP's mean charges of an element differed by 0.01 e in the median, and by about 0.3 e at most, in perchlorates, where our DFT code's match a calculation with all the electrons."}, "notes": ["Sites are numbered by element in the order of the structure's list, and are given only where an element's atoms differ by 0.05 e or more.", "A Bader charge is not an oxidation state: in a salt it's usually smaller, and in an alloy it also counts how the atoms share the space.", "Our own script averages the atoms' charges, and gives any maximum of the density on a bond between two like atoms of a non-metal or metalloid to those atoms.", "Electrons between the atoms, as in an electride, count as an atom's unless the density has a maximum there."], "caution": "The crystal's structure or ground state is in some doubt; see the notes after the results.", "values": {"mean_charges_e": {"Ni": 0.43, "Co": 0.56, "Se": -0.36}, "charges_of_unlike_sites_e": {"Ni1": 0.49, "Ni2": 0.37}, "mean_basin_volumes_Å3": {"Ni": 12.2, "Co": 10.1, "Se": 21.4}}, "structure": {"cell": {"a": 6.943, "b": 7.022, "c": 9.865}, "sites": [["Ni", "4a", 0, 0, 0], ["Ni", "4e", 0, 0.25, 0.626], ["Co", "4c", 0.25, 0.25, 0.25], ["Se", "8h", 0, 0.0205, 0.2429], ["Se", "8i", 0.2345, 0.25, 0.0101]], "relaxed_in": "r²SCAN", "starting_structure": "a guess, made by putting other elements into another crystal's structure, and relaxing or resizing it with learned potentials"}, "ground_state": {"method": "r²SCAN", "program": "our DFT code", "energy_above_hull_meV_per_atom": 0, "magnetic_order": "none"}, "notes_on_the_results": {"notes": ["The remaining notes are on the crystal's structure and ground state.", "Learned potentials relaxed some other structures of this formula and put them higher, and DFT didn't calculate them, so one may still be lower."]}, "run_times": {"this_property": ["Our DFT code, r²SCAN single point with Bader charges (14 atoms, 7×7×7 k-mesh): 24 s on 16 vCPUs (Intel Xeon)."]}}